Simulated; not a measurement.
{"material": "P4₂/mnm GeO₂(100) on Cmc2₁ Al₄CO₄(010)", "family": "junctions of semiconductors and insulators", "design": {"substrate": "Al4CO4", "film": "GeO2", "fit": 1}, "method": "One abrupt interface between two stoichiometric slabs in vacuum, at 0 K, with the film strained to the substrate. Each crystal was relaxed beforehand in r²SCAN+rVV10 in VASP. The learned potential PET-MAD ranked its faces and endings, and with D3 chose the arrangement, and but for a ferromagnet set the film's thinning and inner displacements and each slab's far face, which DFT holds as they are. r²SCAN+rVV10 in our DFT code (PAW, 480 eV, dipole correction) relaxed up to 6 Å on each side of the interface, and the same atoms of each slab alone, for up to three pairs of endings. The values are those of the pair with the highest work of separation less what its two cuts cost in the potential. Band edges are those of the unstrained bulk crystals in HSE06, plus any spin–orbit shift from r²SCAN in VASP, lined up by the atoms' potentials in each slab's middle, and followed to the interface along any field there.", "check_against_measurements": {"summary": "The valence offsets were compared with published measurements on 103 pairs, whatever face was measured, and the conduction offsets on 40, many of them derived from measured gaps. They were 0.91 and 0.93 eV off (root mean square). Half of the valence offsets were within 0.38 eV, but 19 missed by over 1 eV, and the worst by 3.9 eV. Sorted afterwards, those with a face that is said to be made neutral by a partly filled plane, or with a warning of a field, did no better than predicting no change, and those with a gap of over 6 eV were about 1.2 eV off. The work and the dipole are unchecked. About a fifth of the library was added after this comparison: most of its magnets, ordered alloys and semimetals, every crystal of over 24 atoms, and those with Pr, Nd or a noble gas.", "properties": {"valence offset": {"bar": "missed, with a mean error in a change of 0.92 eV, against a bar of 0.35 and 1.76 for predicting no change", "least_change_taken_as_resolved": "0.95 eV"}, "conduction offset": {"bar": "missed, with a mean error in a change of 0.70 eV, against a bar of 0.35 and 1.42 for predicting no change", "least_change_taken_as_resolved": "0.95 eV"}}}, "warnings": ["Nothing tests whether the two crystals would react, or whether this interface could be grown. Other faces, endings or oxygen contents can give very different values."], "caution": "Some of these results are doubtful; see the notes after them.", "substrate": {"formula": "Al4CO4", "space_group": "Cmc2_1", "lattice_lengths_A": [5.732, 8.5, 9.073], "face": "(010)", "cells_in_the_ending": 1, "outer_planes_before_relaxing": "O, Al₂C at 1.1 Å, Al at 1.7 Å, AlO₃ at 2.1 Å", "hse06_gap_eV": 5.21, "spin_orbit_coupling_included": false, "bare_ionisation_energy_eV": 8.25, "bare_electron_affinity_eV": 3.04}, "film": {"formula": "GeO2", "space_group": "P4_2/mnm", "lattice_lengths_A": [4.4, 4.4, 2.875], "face": "(100)", "cells_in_the_ending": 1, "outer_planes_before_relaxing": "O, Ge at 0.9 Å, O at 1.7 Å, O at 2.2 Å", "hse06_gap_eV": 3.75, "spin_orbit_coupling_included": true, "bare_ionisation_energy_eV": 9.62, "bare_electron_affinity_eV": 5.88}, "fit": "4 cells of GeO₂(100) on 1 of Al₄CO₄(010), with [001] along [100], in 52.0 Å² and 186 atoms; the film is strained by +3.1% and −0.3% in the plane and −1.5% along its normal", "values": {"valence_offset_eV": -0.84, "conduction_offset_eV": -2.29, "work_of_separation_J_per_m2": 1.34, "shortest_distance_across_A": 1.72, "interface_dipole_eV": 0.54, "alignment": "staggered (type II), with the lower conduction edge in GeO₂ and the higher valence edge in Al₄CO₄"}, "standard_errors": {}, "definitions": {"valence_offset_eV": "The film's valence edge less the substrate's.", "conduction_offset_eV": "The film's conduction edge less the substrate's.", "work_of_separation_J_per_m2": "The energy to part the interface into two relaxed slabs, with the film still strained.", "shortest_distance_across_A": "The shortest distance between an atom of the substrate and one of the film.", "interface_dipole_eV": "How far joining raises the film's levels against the substrate's, from where a common vacuum level puts them."}, "search": ["the learned potential PET-MAD, with D3's dispersion, relaxed 32 placings, and has a work of separation of 1.41 J/m² for this one", "Al₄CO₄ ends, before relaxing and in one cell of its face, in O, Al₂C at 1.1 Å, Al at 1.7 Å, AlO₃ at 2.1 Å", "GeO₂ ends, before relaxing and in one cell of its face, in O, Ge at 0.9 Å, O at 1.7 Å, O at 2.2 Å"], "other_endings": [], "bonding": "shortest distance across 1.72 Å (O–Al, the film's atom first); contacts within 1.17 times their covalent radii and 0.7 Å of both atoms' shortest: O–Al 5.8 per nm² at 1.72–2.07 Å, Ge–O 1.9 per nm² at 1.83 Å, Ge–C 1.9 per nm² at 1.93 Å", "structure": {"cell_A": [[5.732, 0.0, 0.0], [0.0, 9.073, 0.0], [0.0, 0.0, 53.76]], "symbols": "O C Al Al Al O O Al O O Al O O Al Al Al O C C O Al Al Al O O Al O O Al O O Al Al Al O C C O Al Al Al O O Al O O Al O O Al Al Al O C C O Al Al Al O O Al O O Al O O Al Al Al O C C O Al Al Al O O Al O O Al O O Al Al Al C O O Ge O O Ge O O Ge O O Ge O O Ge O O Ge O O Ge O O Ge O O Ge O O Ge O O Ge O O Ge O O Ge O O Ge O O Ge O O Ge O O Ge O O Ge O O Ge O O Ge O O Ge O O Ge O O Ge O O Ge O O Ge O O Ge O O Ge O O Ge O O Ge O O Ge O O Ge O O Ge O", "substrate_atoms": 90, "positions_from_the_learned_potential_A": [[2.86, 0.69, 7.34], [5.73, 2.74, 7.86], [4.2, 1.73, 8.12], [1.53, 1.73, 8.12], [2.86, 8.58, 8.8], [4.37, 0.25, 9.22], [1.36, 0.25, 9.22], [0.0, 4.03, 9.16], [2.86, 2.65, 8.95], [2.86, 7.09, 9.77], [5.73, 9.03, 10.23], [1.37, 4.74, 10.06], [4.36, 4.73, 10.07], [2.86, 3.7, 10.34], [1.55, 6.36, 10.85], [4.18, 6.36, 10.85], [5.73, 1.39, 11.28], [5.73, 7.39, 11.25], [2.86, 2.95, 12.14], [2.86, 5.92, 12.06], [1.32, 1.9, 12.43], [4.41, 1.9, 12.43], [0.0, 8.34, 12.95], [1.46, 0.3, 13.25], [4.27, 0.3, 13.25], [2.87, 4.53, 13.29], [0.0, 2.71, 13.32], [0.0, 7.24, 14.31], [2.87, 9.06, 14.33], [4.27, 4.84, 14.37], [1.46, 4.84, 14.37], [0.0, 3.8, 14.68], [4.42, 6.43, 15.21], [1.31, 6.43, 15.21], [2.87, 1.41, 15.46], [2.87, 7.48, 15.47], [0.0, 2.94, 16.41], [0.0, 5.94, 16.41], [4.18, 1.9, 16.66], [1.55, 1.9, 16.66], [2.87, 8.34, 17.2], [4.33, 0.3, 17.5], [1.4, 0.3, 17.5], [0.0, 4.53, 17.54], [2.87, 2.71, 17.57], [2.87, 7.24, 18.56], [0.0, 9.06, 18.58], [1.4, 4.84, 18.62], [4.33, 4.84, 18.62], [2.87, 3.8, 18.93], [1.55, 6.43, 19.46], [4.18, 6.43, 19.46], [0.0, 1.41, 19.71], [0.0, 7.48, 19.72], [2.87, 2.94, 20.66], [2.87, 5.94, 20.66], [1.31, 1.9, 20.91], [4.42, 1.9, 20.91], [0.0, 8.34, 21.45], [1.46, 0.3, 21.75], [4.27, 0.3, 21.75], [2.87, 4.53, 21.79], [0.0, 2.71, 21.82], [0.0, 7.24, 22.81], [2.87, 9.06, 22.83], [4.27, 4.84, 22.87], [1.46, 4.84, 22.87], [0.0, 3.8, 23.18], [4.42, 6.44, 23.75], [1.33, 6.44, 23.72], [2.85, 1.39, 23.95], [2.87, 7.5, 24.02], [0.0, 2.89, 24.87], [0.03, 5.93, 24.87], [4.17, 1.86, 25.15], [1.53, 1.83, 25.19], [2.85, 8.34, 25.83], [4.33, 0.32, 26.05], [1.33, 0.3, 26.12], [0.05, 4.5, 25.97], [2.86, 2.64, 26.04], [3.11, 7.2, 27.12], [5.61, 9.03, 27.25], [1.49, 4.8, 26.97], [4.34, 4.85, 26.91], [2.95, 3.81, 27.3], [1.73, 6.36, 27.84], [4.42, 6.23, 28.11], [0.22, 7.39, 28.19], [2.86, 5.79, 29.09], [3.34, 2.77, 46.42], [4.77, 2.27, 45.43], [3.34, 1.2, 44.64], [4.77, 3.56, 44.12], [3.34, 4.46, 43.27], [4.78, 0.75, 42.39], [3.34, 3.02, 41.99], [4.78, 2.19, 41.1], [3.34, 1.37, 40.21], [4.78, 3.63, 39.83], [3.34, 4.46, 38.94], [4.78, 0.75, 38.05], [3.34, 3.02, 37.66], [4.78, 2.19, 36.77], [3.34, 1.37, 35.88], [4.78, 3.63, 35.49], [3.34, 4.46, 34.6], [4.77, 0.74, 33.72], [3.31, 2.97, 33.29], [4.8, 2.11, 32.47], [3.36, 1.35, 31.48], [4.68, 3.53, 31.22], [3.41, 4.37, 30.12], [4.93, 0.6, 29.01], [3.34, 7.31, 46.42], [4.77, 6.81, 45.43], [3.34, 5.74, 44.64], [4.77, 8.1, 44.12], [3.34, 9.0, 43.27], [4.78, 5.29, 42.39], [3.34, 7.56, 41.99], [4.78, 6.73, 41.1], [3.34, 5.9, 40.21], [4.78, 8.17, 39.83], [3.34, 9.0, 38.94], [4.78, 5.28, 38.05], [3.34, 7.55, 37.66], [4.78, 6.73, 36.77], [3.34, 5.9, 35.88], [4.78, 8.17, 35.49], [3.34, 9.0, 34.6], [4.78, 5.3, 33.71], [3.35, 7.62, 33.28], [4.75, 6.78, 32.42], [3.4, 5.82, 31.57], [4.76, 8.09, 30.92], [3.46, 0.14, 30.13], [5.18, 4.92, 29.34], [0.47, 2.77, 46.42], [1.91, 2.27, 45.43], [0.48, 1.2, 44.64], [1.91, 3.56, 44.12], [0.48, 4.46, 43.27], [1.91, 0.75, 42.39], [0.48, 3.02, 41.99], [1.91, 2.19, 41.1], [0.48, 1.37, 40.21], [1.91, 3.63, 39.83], [0.48, 4.46, 38.94], [1.91, 0.75, 38.05], [0.48, 3.02, 37.66], [1.91, 2.19, 36.77], [0.48, 1.37, 35.88], [1.91, 3.63, 35.49], [0.48, 4.46, 34.6], [1.91, 0.73, 33.71], [0.49, 3.08, 33.3], [1.88, 2.11, 32.45], [0.49, 1.42, 31.54], [1.9, 3.69, 31.03], [0.37, 4.41, 30.71], [2.04, 0.38, 29.11], [0.47, 7.31, 46.42], [1.91, 6.81, 45.43], [0.48, 5.74, 44.64], [1.91, 8.1, 44.12], [0.48, 9.0, 43.27], [1.91, 5.29, 42.39], [0.48, 7.56, 41.99], [1.91, 6.73, 41.1], [0.48, 5.9, 40.21], [1.91, 8.17, 39.83], [0.48, 9.0, 38.94], [1.91, 5.28, 38.05], [0.48, 7.55, 37.66], [1.91, 6.73, 36.77], [0.48, 5.9, 35.88], [1.91, 8.17, 35.49], [0.48, 9.0, 34.6], [1.92, 5.31, 33.7], [0.47, 7.6, 33.27], [1.96, 6.76, 32.4], [0.49, 5.93, 31.56], [1.94, 8.01, 31.03], [0.59, 8.46, 29.79], [3.14, 3.17, 28.87]], "relaxed_positions_A": [[2.86, 0.69, 7.34], [5.73, 2.74, 7.86], [4.2, 1.73, 8.12], [1.53, 1.73, 8.12], [2.86, 8.58, 8.8], [4.37, 0.25, 9.22], [1.36, 0.25, 9.22], [0.0, 4.03, 9.16], [2.86, 2.65, 8.95], [2.86, 7.09, 9.77], [5.73, 9.03, 10.23], [1.37, 4.74, 10.06], [4.36, 4.73, 10.07], [2.86, 3.7, 10.34], [1.55, 6.36, 10.85], [4.18, 6.36, 10.85], [5.73, 1.39, 11.28], [5.73, 7.39, 11.25], [2.86, 2.95, 12.14], [2.86, 5.92, 12.06], [1.32, 1.9, 12.43], [4.41, 1.9, 12.43], [0.0, 8.34, 12.95], [1.46, 0.3, 13.25], [4.27, 0.3, 13.25], [2.87, 4.53, 13.29], [0.0, 2.71, 13.32], [0.0, 7.24, 14.31], [2.87, 9.06, 14.33], [4.27, 4.84, 14.37], [1.46, 4.84, 14.37], [0.0, 3.8, 14.68], [4.42, 6.43, 15.21], [1.31, 6.43, 15.21], [2.87, 1.41, 15.46], [2.87, 7.48, 15.47], [0.0, 2.94, 16.41], [0.0, 5.94, 16.41], [4.18, 1.9, 16.66], [1.55, 1.9, 16.66], [2.87, 8.34, 17.2], [4.33, 0.3, 17.5], [1.4, 0.3, 17.5], [0.0, 4.53, 17.54], [2.87, 2.71, 17.57], [2.87, 7.24, 18.56], [0.0, 9.06, 18.58], [1.4, 4.84, 18.62], [4.33, 4.84, 18.62], [2.87, 3.8, 18.93], [1.55, 6.43, 19.46], [4.18, 6.43, 19.46], [0.0, 1.41, 19.71], [0.0, 7.48, 19.72], [2.87, 2.94, 20.66], [2.87, 5.94, 20.66], [1.31, 1.9, 20.91], [4.42, 1.9, 20.91], [0.0, 8.34, 21.45], [1.46, 0.3, 21.75], [4.27, 0.3, 21.75], [2.87, 4.53, 21.79], [0.0, 2.71, 21.82], [0.0, 7.24, 22.81], [2.87, 9.06, 22.83], [4.27, 4.84, 22.87], [1.46, 4.84, 22.87], [0.0, 3.8, 23.17], [4.42, 6.44, 23.74], [1.33, 6.44, 23.71], [2.85, 1.38, 23.97], [2.87, 7.5, 24.03], [-0.0, 2.9, 24.88], [0.03, 5.94, 24.89], [4.17, 1.87, 25.15], [1.53, 1.84, 25.19], [2.85, 8.34, 25.81], [4.32, 0.33, 26.07], [1.34, 0.3, 26.13], [0.04, 4.51, 25.97], [2.85, 2.64, 26.06], [3.09, 7.21, 27.12], [5.62, 9.03, 27.22], [1.47, 4.8, 27.0], [4.33, 4.86, 26.93], [2.94, 3.82, 27.3], [1.71, 6.37, 27.84], [4.4, 6.26, 28.1], [0.2, 7.41, 28.22], [2.85, 5.82, 29.11], [3.33, 2.8, 46.43], [4.77, 2.3, 45.44], [3.34, 1.23, 44.65], [4.77, 3.59, 44.13], [3.34, 4.49, 43.28], [4.77, 0.78, 42.4], [3.34, 3.05, 42.0], [4.77, 2.22, 41.11], [3.34, 1.39, 40.22], [4.77, 3.66, 39.84], [3.34, 4.49, 38.94], [4.77, 0.77, 38.05], [3.34, 3.04, 37.67], [4.77, 2.22, 36.78], [3.34, 1.39, 35.89], [4.77, 3.66, 35.5], [3.34, 4.49, 34.61], [4.77, 0.78, 33.74], [3.31, 3.0, 33.32], [4.8, 2.15, 32.48], [3.35, 1.38, 31.52], [4.68, 3.55, 31.24], [3.4, 4.4, 30.13], [4.94, 0.64, 29.06], [3.33, 7.33, 46.43], [4.77, 6.84, 45.44], [3.34, 5.77, 44.65], [4.77, 8.13, 44.13], [3.34, 9.02, 43.28], [4.77, 5.32, 42.4], [3.34, 7.58, 42.0], [4.77, 6.75, 41.11], [3.34, 5.93, 40.22], [4.77, 8.2, 39.84], [3.34, 9.02, 38.94], [4.77, 5.31, 38.05], [3.34, 7.58, 37.67], [4.77, 6.75, 36.78], [3.34, 5.93, 35.89], [4.77, 8.2, 35.5], [3.34, 9.02, 34.61], [4.77, 5.34, 33.74], [3.34, 7.65, 33.3], [4.75, 6.82, 32.42], [3.39, 5.85, 31.6], [4.76, 8.11, 30.96], [3.48, 0.17, 30.14], [5.16, 4.95, 29.36], [0.47, 2.8, 46.43], [1.9, 2.3, 45.44], [0.47, 1.23, 44.65], [1.9, 3.59, 44.13], [0.47, 4.49, 43.28], [1.9, 0.78, 42.4], [0.47, 3.05, 42.0], [1.9, 2.22, 41.11], [0.47, 1.39, 40.22], [1.9, 3.66, 39.84], [0.47, 4.49, 38.94], [1.9, 0.77, 38.05], [0.47, 3.04, 37.67], [1.9, 2.22, 36.78], [0.47, 1.39, 35.89], [1.9, 3.66, 35.5], [0.47, 4.49, 34.61], [1.91, 0.77, 33.73], [0.48, 3.11, 33.33], [1.88, 2.14, 32.46], [0.49, 1.44, 31.56], [1.9, 3.72, 31.06], [0.37, 4.44, 30.71], [2.05, 0.41, 29.14], [0.47, 7.33, 46.43], [1.9, 6.84, 45.44], [0.47, 5.77, 44.65], [1.9, 8.13, 44.13], [0.47, 9.02, 43.28], [1.9, 5.32, 42.4], [0.47, 7.58, 42.0], [1.9, 6.75, 41.11], [0.47, 5.93, 40.22], [1.9, 8.2, 39.84], [0.47, 9.02, 38.94], [1.9, 5.31, 38.05], [0.47, 7.58, 37.67], [1.9, 6.75, 36.78], [0.47, 5.93, 35.89], [1.9, 8.2, 35.5], [0.47, 9.02, 34.61], [1.91, 5.34, 33.73], [0.46, 7.62, 33.3], [1.95, 6.79, 32.41], [0.47, 5.95, 31.59], [1.92, 8.03, 31.04], [0.59, 8.48, 29.78], [3.13, 3.19, 28.89]], "largest_force_eV_per_A": 0.066}, "notes_on_the_results": {"known_limit": "The crystals have begun to react or mix, which the values include, where atoms have lost at least half of their shortest bonds to their own crystal and are bonded to the other: 1 O of GeO₂ (from Ge to Al).", "warnings": ["The interface has rearranged, moving an atom of O in GeO₂ by 2.5 Å. The work includes that, and another search could end elsewhere."]}, "run_times": ["structure search with the learned potential PET-MAD and D3 (186 atoms): 618 s on 16 vCPUs (AMD EPYC).", "r²SCAN+rVV10 potentials and edges of a bulk crystal in our DFT code, 2 runs (6 to 18 atoms): 4 to 7 s each on 16 vCPUs (AMD EPYC).", "HSE06 band edges of a bulk crystal in our DFT code, 2 runs (6 to 18 atoms): 5 to 10 s each on 16 vCPUs (AMD EPYC).", "r²SCAN+rVV10 relaxation of a slab in our DFT code, 3 runs (90 to 186 atoms): 47 to 511 s each on 16 vCPUs (AMD EPYC).", "r²SCAN+rVV10 single point of a slab in our DFT code, 3 runs (90 to 186 atoms): 50 to 213 s each on 16 vCPUs (AMD EPYC, Intel Xeon)."]}